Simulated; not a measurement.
{"formula": "Pt2AuS4", "space_group": "P2/m", "property": "phonon spectrum", "method": {"name": "harmonic phonons by finite displacements in r²SCAN", "program": "The DFT code for the forces and phonopy 4.13 for the interpolation, with our own scripts for the force constants and sums", "known_error": "In our tests of r²SCAN on insulators without moments, the highest optical frequency at Γ, without any longitudinal shift, was typically 1.3% from the measured one (91 crystals) and the entropy at 298 K 1.2% (62), with nine in ten within about 6 and 4%, but one soft polar mode was 30% too low."}, "notes": ["The force constants are from frozen waves at 8 distinct wavevectors, on a superlattice that is at least 12 Å across.", "The LO–TO splitting is from Born charges and ε∞ found by perturbation theory with r²SCAN.", "The sums over the modes are given whether or not the crystal survives to each temperature, and leave out anharmonicity and thermal expansion.", "An instability between the calculated wavevectors could be missed, as could a weak one to a uniform strain.", "The Debye temperature is that of a Debye spectrum with the same mean frequency, and can lie far from the usual one, which rests on the sound waves.", "The dispersion's lines are in the reciprocal axes of the conventional cell, and run from Γ up to the wave that doubles the primitive cell. A point with * is interpolated, which is least sure for the lowest branches, and can make a real mode imaginary. At ζ = 0 the longitudinal modes have their shift for that direction.", "Wavevectors q are in the reciprocal axes of the conventional cell.", "The values leave out spin–orbit coupling."], "caution": "The crystal's structure or ground state is in some doubt; see the notes after the results.", "structure": {"cell": {"a": 6.315, "b": 7.103, "c": 6.705, "beta": 116.1}, "sites": [["Pt", "1a", 0, 0, 0], ["Pt", "1g", 0.5, 0, 0.5], ["Pt", "2j", 0.5, 0.2466, 0], ["Au", "2n", 0.238, 0.5, 0.4244], ["S", "2m", 0.2328, 0, 0.7939], ["S", "2n", 0.2519, 0.5, 0.7857], ["S", "4o", 0.2946, 0.221, 0.2262]], "relaxed_in": "r²SCAN", "starting_structure": "a guess, made by putting other elements into another crystal's structure, and relaxing or resizing it with learned potentials"}, "values": {"has_imaginary_modes": false, "highest_frequency_cm-1": 388, "optical_frequencies_at_gamma_cm-1": [35, 43, 44, 56, 72, 80, 90, 113, 125, 126, 136, 137, 147, 176, 182, 241, 258, 268, 283, 286, 290, 290, 299, 304, 304, 306, 310, 317, 322, 323, 327, 336, 337, 343, 352, 353, 358, 371, 388], "frequencies_at_zone_boundary_cm-1": {"q = (1/2, 0, 1/2)": [27, 37, 39, 54, 56, 68, 68, 75, 81, 88, 105, 106, 113, 129, 134, 153, 165, 187, 239, 258, 269, 278, 285, 289, 300, 300, 303, 305, 307, 314, 314, 316, 321, 327, 331, 343, 348, 348, 350, 365, 378, 382], "q = (1/2, 1/2, 0)": [28, 37, 38, 56, 63, 67, 82, 86, 95, 100, 112, 114, 118, 122, 134, 138, 148, 154, 255, 256, 274, 286, 293, 295, 299, 301, 301, 303, 306, 307, 314, 322, 329, 330, 335, 336, 340, 346, 357, 364, 366, 375], "q = (0, 1/2, 0)": [28, 36, 44, 47, 47, 55, 59, 75, 91, 92, 95, 115, 123, 128, 138, 152, 153, 182, 256, 259, 268, 282, 286, 286, 297, 303, 303, 304, 311, 316, 319, 322, 325, 330, 331, 335, 338, 352, 354, 365, 370, 371], "q = (1/2, 0, 0)": [29, 32, 37, 49, 59, 64, 69, 86, 87, 100, 106, 106, 114, 131, 139, 140, 150, 179, 245, 254, 281, 284, 286, 299, 299, 300, 303, 305, 308, 311, 314, 315, 318, 330, 333, 337, 345, 345, 348, 363, 376, 388], "q = (0, 0, 1/2)": [32, 32, 37, 38, 52, 60, 66, 80, 87, 99, 99, 122, 126, 128, 132, 132, 166, 176, 249, 262, 279, 286, 290, 290, 296, 297, 304, 305, 309, 312, 318, 321, 321, 326, 333, 335, 345, 346, 346, 354, 379, 383], "q = (0, 1/2, 1/2)": [33, 37, 38, 39, 58, 62, 72, 94, 97, 100, 102, 105, 114, 128, 133, 139, 150, 172, 255, 264, 276, 283, 291, 295, 300, 302, 304, 309, 310, 311, 314, 318, 319, 326, 327, 342, 345, 349, 349, 351, 370, 375], "q = (1/2, 1/2, 1/2)": [36, 36, 43, 43, 55, 60, 65, 78, 95, 100, 104, 116, 126, 131, 131, 138, 144, 180, 256, 262, 267, 282, 286, 298, 299, 299, 304, 305, 306, 308, 320, 326, 326, 327, 334, 336, 339, 348, 350, 364, 367, 377]}, "dispersion_cm-1": {"(ζ, 0, 0)": {"ζ = 0": [0, 0, 0, 35, 43, 45, 56, 72, 80, 90, 113, 125, 126, 136, 139, 147, 176, 183, 241, 258, 268, 283, 286, 290, 290, 299, 304, 304, 306, 312, 317, 322, 323, 327, 337, 338, 344, 352, 353, 359, 371, 388], "ζ = 1/4*": [22, 25, 36, 39, 47, 61, 68, 74, 79, 93, 107, 111, 128, 136, 139, 140, 167, 180, 247, 252, 275, 279, 293, 294, 295, 297, 299, 307, 310, 311, 313, 315, 321, 334, 335, 338, 340, 349, 351, 361, 373, 388], "ζ = 1/2": [29, 32, 37, 49, 59, 64, 69, 86, 87, 100, 106, 106, 114, 131, 139, 140, 150, 179, 245, 254, 281, 284, 286, 299, 299, 300, 303, 305, 308, 311, 314, 315, 318, 330, 333, 337, 345, 345, 348, 363, 376, 388]}, "(0, ζ, 0)": {"ζ = 0": [0, 0, 0, 35, 44, 47, 56, 72, 80, 90, 113, 125, 126, 136, 137, 147, 176, 182, 241, 258, 268, 283, 286, 290, 290, 299, 304, 305, 310, 313, 317, 322, 323, 327, 336, 337, 343, 352, 355, 358, 371, 388], "ζ = 1/4*": [18, 26, 36, 38, 45, 56, 62, 69, 81, 89, 111, 116, 120, 136, 138, 151, 165, 182, 246, 258, 275, 280, 285, 286, 294, 301, 303, 307, 309, 314, 316, 322, 326, 327, 334, 339, 340, 347, 356, 363, 370, 381], "ζ = 1/2": [28, 36, 44, 47, 47, 55, 59, 75, 91, 92, 95, 115, 123, 128, 138, 152, 153, 182, 256, 259, 268, 282, 286, 286, 297, 303, 303, 304, 311, 316, 319, 322, 325, 330, 331, 335, 338, 352, 354, 365, 370, 371]}, "(0, 0, ζ)": {"ζ = 0": [0, 0, 0, 35, 43, 45, 56, 73, 80, 91, 113, 125, 126, 136, 137, 147, 176, 183, 241, 258, 268, 283, 286, 290, 290, 299, 304, 304, 306, 311, 317, 322, 323, 327, 336, 337, 343, 352, 353, 359, 371, 388], "ζ = 1/4*": [20, 25, 36, 42, 46, 48, 61, 75, 80, 95, 102, 127, 129, 132, 132, 142, 173, 177, 245, 260, 274, 283, 287, 290, 295, 298, 301, 305, 310, 314, 315, 320, 324, 324, 336, 336, 341, 351, 352, 356, 373, 387], "ζ = 1/2": [32, 32, 37, 38, 52, 60, 66, 80, 87, 99, 99, 122, 126, 128, 132, 132, 166, 176, 249, 262, 279, 286, 290, 290, 296, 297, 304, 305, 309, 312, 318, 321, 321, 326, 333, 335, 345, 346, 346, 354, 379, 383]}}, "density_of_states": {"bin_width_cm-1": 20, "percent_of_modes": [0, 7, 5, 6, 6, 5, 7, 4, 3, 1, 0, 0, 4, 3, 10, 15, 11, 7, 6, 1]}, "mean_frequency_cm-1": 220, "mean_frequency_by_element_cm-1": {"Pt": 143, "Au": 56, "S": 300}, "debye_temperature_of_the_mean_frequency_K": 423, "widest_gap_cm-1": 52, "branch_groups": [{"branches": 18, "range_cm-1": [0, 187], "kinetic_energy_percent": {"Pt": 57, "Au": 33, "S": 10}}, {"branches": 24, "range_cm-1": [239, 388], "kinetic_energy_percent": {"S": 92}}], "zero_point_energy_meV_per_atom": 41.0, "vibrational_free_energy_meV_per_atom": {"50 K": 40, "100 K": 36, "200 K": 19, "298 K": -8, "600 K": -132, "1000 K": -354}, "vibrational_entropy_J_per_K_mol_atoms": {"50 K": 4.6, "100 K": 10.8, "200 K": 22.0, "298 K": 30.5, "600 K": 46.8, "1000 K": 59.3}, "isochoric_heat_capacity_J_per_K_mol_atoms": {"50 K": 6.4, "100 K": 12.3, "200 K": 19.7, "298 K": 22.2, "600 K": 24.2, "1000 K": 24.7}, "isochoric_specific_heat_at_298_K_J_per_g_K": 0.218, "mean_on_site_force_constant_N_per_m": {"Pt": 303, "Au": 54, "S": 178}, "rms_displacement_along_one_axis_at_298_K_Å": {"Pt": 0.071, "Au": 0.141, "S": 0.082}, "rms_displacement_along_one_axis_at_0_K_Å": {"Pt": 0.028, "Au": 0.043, "S": 0.045}, "rms_displacement_by_axis_at_298_K_Å": {"Pt": {"a": 0.073, "b": 0.068, "c": 0.07}, "Au": {"a": 0.119, "b": 0.171, "c": 0.117}, "S": {"a": 0.084, "b": 0.079, "c": 0.083}}}, "ground_state": {"method": "r²SCAN", "program": "dft", "energy_above_hull_meV_per_atom": 58, "magnetic_order": "none"}, "notes_on_the_results": {"notes": ["The optical frequencies at Γ are without the shift of the longitudinal modes, which takes none above the highest.", "The zone's boundary is listed only where a wave doubles the cell. The softest mode there has 87% of its kinetic energy on Au, and moves the atoms mostly along b. Au moves furthest.", "The remaining notes are on the crystal's structure and ground state.", "In r²SCAN, a gap as narrow as this crystal's is often half the real one, or less."]}, "run_times": {"this_property": ["r²SCAN single point, 118 runs: from 13 s (14 atoms, 256 k-points) to 2.4 min (28 atoms, 128 k-points) on 16 vCPUs, summing to 2.5 h.", "r²SCAN DFPT permittivity and Born charges with their ground state (14 atoms, 144 k-points, 600-point k-mesh for the density and further k-points of its own for the field's response): 7.6 min on 16 vCPUs (Intel Xeon).", "phonopy, phonon spectrum and thermal properties from given force constants (14 atoms): 9 s on 4 vCPUs (Intel Xeon).", "phonopy, phonon density of states from given force constants (14 atoms): 3 s on 4 vCPUs (Intel Xeon).", "phonopy, phonon dispersion from given force constants (14 atoms): 1 s on 4 vCPUs (Intel Xeon).", "Together these used 41 vCPU-hours."]}}